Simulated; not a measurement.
{"reaction": "Ta((CH3)3CN)(N(CH3)2)3 + (CH3)2NNH2 → Ta(CH3N(CH3)NH)((CH3)3CN)(N(CH3)2)2 + HN(CH3)2", "what": "Protolysis in the gas: the CH3N(CH3)NH of (CH3)2NNH2 takes the place of N(CH3)2 on Ta, and that leaves with its H.", "abbreviations": {"(CH3)3CN": "tert-butylimido, bound by N"}, "about": "One reaction of two uncharged molecules in the gas. The first is a precursor for atomic layer or chemical vapour deposition, a fragment of one or the product of its earlier exchanges, and the other a co-reactant, etchant, by-product or radical that it may meet. Such reactions run where doses overlap, and are only analogues of those on a surface. The reaction was listed by rule, so the same pair may react faster in another way, and its molecules may never have been made. Each is taken as a monomer, though some, such as BH3 and many of Al's, dimerise. Formulas show which atoms are joined, and no multiple bonds.", "method": {"program": "PySCF 2.15.1, in Gaussian basis sets with density fitting. Elements beyond Kr have scalar-relativistic core potentials, and lighter ones no relativity.", "search": "The learned potential OrbMol-v2 searched each molecule's shapes, conformers and spins. It sought the path from random guesses with the bonds half made, and by drawing the free molecules together, and followed each saddle down on both sides. Isomers of one complex are taken to interconvert freely.", "structures": "The lowest few forms of each molecule and the lowest path's saddles were relaxed in ωB97X-D3(BJ), in def2-TZVP with def2-SVP on C and H. So were that path's intermediates, and the reactants' complex and the deepest one where the potential binds them by over 34 kJ/mol, in one whole spin. That functional also gave the harmonic vibrations (by finite differences), the dipoles, the Mayer bond orders and the Hirshfeld charges, whose free atoms are spherical, spin-restricted Hartree–Fock ones.", "energies": "Single points on those structures in def2-TZVPD, with no counterpoise correction. ωB97M-V is the main method, and each molecule has the spin that is lowest in it. Open shells are unrestricted, and so is a singlet saddle, pair's complex or molecule with a partly filled d shell, where ωB97X-D3(BJ) finds that lower. Those states were tested for stability only in that functional, from which the others start. The d⁰ molecules of Cr, Ru and Os were tested too, unless a doubt says otherwise, but are taken as open shells only where all four functionals prefer that by 8 kJ/mol or more, since exact exchange favours it. Other singlet molecules are restricted and untested. r²SCAN has no exact exchange, and usually puts barriers too low. Spin–orbit coupling is left out, but for the levels of free O, OH and halogen atoms, which are from separate first-order PBE0 runs in our DFT code.", "thermal_terms": "Ideal gases at 1 bar, of rigid rotors with unscaled harmonic vibrations, each in one conformer. The entropy of modes under about 100 cm⁻¹ is damped by Grimme's formula. All the methods share these terms.", "rates": "Transition-state theory from the free reactants over each saddle, with Eckart's tunnelling. That is in series with their meeting, as hard spheres 5 Å across, and with the products' parting, by detailed balance with such a meeting (or for a single product, with its falling apart at kT/h). They're forward rates, in the limit of high pressure, with any complex in a steady state. An error of 10 kJ/mol changes one eightfold at 300 °C. The shared entropies' error can be tenfold too, and isn't in the spread."}, "known_errors": ["Against measurements on small molecules, ωB97M-V missed three of our five marks. Its reaction enthalpies are off by 7 kJ/mol on average (8%) in 27 cases with no transition metal, which passed, and by 20 (24%) in 14 with one, which missed. Its 16 rates of abstraction are off threefold on average, which passed. Its 12 other rates are off twentyfold, and their changes between like cases by 106%, which missed. The worst are its only two of transition metals: Ti(NMe2)4 with NH3 is ten million times too slow, for no known reason, and Fe(CO)4 with H2, which changes spin, 20,000 times too fast. Its 20 activation energies are off by 7 kJ/mol (42%), which missed. In that order CCSD(T), which lacks that Ti case, is off by 6%, 16%, elevenfold, eightfold and 21%. Four more cases have no calculated rate. Nearly all the rates are of silanes and germanes, and none is of Mo, W, Ru, Rh or Ir, nor of an exchange between centres, a silylation, an addition to an oxo or a transfer of O.", "In 47 random cases with a rate, most of them small, a separate search from other random starts gave one over ten times higher in 1 (2%), by 300,000 times, and over ten times lower in 2.", "DFT refines only the potential's lowest saddle for a stage, unless that fails. "], "molecules": {"Ta((CH3)3CN)(N(CH3)2)3": {"spin": "singlet", "reacting_bonds": ["Ta–N 2.00 Å, order 1.06"], "charges_e": ["Ta +0.67"], "dipole_D": 1.52, "symmetry_number": 3}, "(CH3)2NNH2": {"spin": "singlet", "reacting_bonds": ["H–N 1.01 Å, order 0.99"], "dipole_D": 1.7, "symmetry_number": 1}, "Ta(CH3N(CH3)NH)((CH3)3CN)(N(CH3)2)2": {"spin": "singlet", "reacting_bonds": ["Ta–N 2.00 Å, order 0.97; summed over that group's 2 donor atoms, 1.17"], "charges_e": ["Ta +0.64"], "dipole_D": 3.26, "symmetry_number": 1}, "HN(CH3)2": {"spin": "singlet", "reacting_bonds": ["H–N 1.01 Å, order 0.98"], "dipole_D": 1.07, "symmetry_number": 1}}, "reaction_enthalpy_at_298_K_kJ_mol": {"ωB97M-V": -37.6, "PW6B95-D3(BJ)": -36.6, "PBE0-D3(BJ)": -31.6, "r²SCAN-D4": -33.1, "range": "6.0 kJ/mol, 17% of their mean size", "signs": "agree"}, "of_which_zero_point_kJ_mol": 2.2, "reaction_entropy_at_298_K_J_mol_K": -19.6, "ωB97M-V_reaction_free_energy_at_1_bar_kJ_mol": {"100 °C": -30.6, "200 °C": -29.0, "300 °C": -27.6, "400 °C": -26.2}, "paths": [{"whole_spin": "singlet", "tries": 224, "path": "The lowest found. A lower one may exist.", "stages": [{"saddle_between": "the reactants' complex and the products' complex, by descents on the potential, whose saddle is like this one", "imaginary_mode_cm-1": "1252i", "enthalpy_over_the_free_reactants_at_298_K_kJ_mol": {"ωB97M-V": 11.7, "PW6B95-D3(BJ)": 17.4, "PBE0-D3(BJ)": 11.0, "r²SCAN-D4": 5.9, "range": "11.5 kJ/mol, 100% of their mean size", "signs": "agree"}, "of_which_zero_point_kJ_mol": -2.1, "entropy_at_298_K_J_mol_K": -216.4, "parting": ["Ta–N 2.26 Å, order 0.54", "H–N 1.25 Å, order 0.51"], "forming": ["Ta–N 2.36 Å, order 0.41; summed over that group's 2 donor atoms, 0.65", "H–N 1.33 Å, order 0.42"], "charge_on_the_first_reactants_atoms_e": -0.1, "structure_Å": "Ta 0.00 0.00 0.00; C -0.92 2.93 -2.32; H 0.17 2.86 -2.46; H -1.34 3.57 -3.12; H -1.11 3.41 -1.35; C -1.53 1.52 -2.36; C -1.27 0.88 -3.73; H -1.64 -0.16 -3.74; H -0.20 0.87 -3.95; H -1.78 1.44 -4.53; C -3.05 1.60 -2.11; H -3.25 2.03 -1.11; H -3.54 2.24 -2.87; H -3.50 0.60 -2.15; N -0.93 0.70 -1.33; C 1.68 -1.23 -2.30; H 0.85 -0.76 -2.85; H 1.65 -2.32 -2.52; H 2.64 -0.85 -2.71; N 1.56 -0.97 -0.88; C 2.60 -1.65 -0.15; H 2.56 -2.75 -0.29; H 3.62 -1.33 -0.47; H 2.53 -1.45 0.93; C -2.45 -1.92 0.06; H -2.50 -2.85 -0.54; H -2.85 -1.10 -0.54; H -3.11 -2.06 0.94; N -1.09 -1.62 0.46; C -0.49 -2.68 1.22; H -1.06 -2.91 2.14; H 0.53 -2.41 1.55; H -0.40 -3.62 0.64; C -1.89 2.06 1.62; H -2.86 1.58 1.39; H -2.03 2.67 2.53; H -1.65 2.72 0.78; N -0.85 1.06 1.80; C -1.16 0.18 2.92; H -2.05 -0.45 2.71; H -1.35 0.75 3.85; H -0.32 -0.50 3.12; C 1.27 3.27 0.74; H 0.36 3.31 1.36; H 1.12 3.89 -0.15; H 2.12 3.67 1.33; N 1.53 1.89 0.33; C 2.76 1.84 -0.46; H 3.62 2.24 0.12; H 2.96 0.81 -0.76; H 2.63 2.46 -1.36; N 1.57 0.99 1.45; H 0.46 1.27 1.95; H 2.46 1.01 1.93"}], "lowest_complexes_found": [{"what": "the products' complex", "enthalpy_over_the_free_reactants_at_298_K_kJ_mol": {"ωB97M-V": -73.0, "PW6B95-D3(BJ)": -64.4, "PBE0-D3(BJ)": -67.2, "r²SCAN-D4": -67.9, "range": "8.6 kJ/mol, 13% of their mean size", "signs": "agree"}, "entropy_at_298_K_J_mol_K": -198.9, "parting": ["Ta–N 2.35 Å, order 0.40", "H–N 2.29 Å, order 0.00"], "forming": ["Ta–N 2.11 Å, order 0.92", "H–N 1.03 Å, order 0.91"], "charge_on_the_first_reactants_atoms_e": 0.07}, {"what": "the reactants' complex", "enthalpy_over_the_free_reactants_at_298_K_kJ_mol": {"ωB97M-V": -48.0, "PW6B95-D3(BJ)": -40.4, "PBE0-D3(BJ)": -37.8, "r²SCAN-D4": -42.7, "range": "10.2 kJ/mol, 24% of their mean size", "signs": "agree"}, "entropy_at_298_K_J_mol_K": -199.5, "parting": ["Ta–N 2.04 Å, order 1.00", "H–N 1.02 Å, order 0.97"], "forming": ["Ta–N 2.43 Å, order 0.32; summed over that group's 2 donor atoms, 0.38", "H–N 2.41 Å, order 0.00"], "charge_on_the_first_reactants_atoms_e": -0.19}]}], "rates": {"°C": [100, 200, 300, 400], "log10_rate_constant_cm3_per_molecule_and_s": {"ωB97M-V": [-18.9, -18.5, -18.2, -17.9], "PW6B95-D3(BJ)": [-19.7, -19.1, -18.7, -18.3], "PBE0-D3(BJ)": [-18.8, -18.4, -18.1, -17.8], "r²SCAN-D4": [-18.2, -17.9, -17.7, -17.5], "range": [1.5, 1.2, 1.0, 0.8]}, "ωB97M-V_log10_chance_per_collision": [-9.4, -9.0, -8.7, -8.5], "ωB97M-V_limited_at_300_°C_by": "a saddle", "ωB97M-V_tunnelling_factor_at_the_highest_saddle": [2.6, 1.8, 1.5, 1.4]}, "run_times": ["search over shapes, conformers and spins, with the learned potential OrbMol-v2, 2 runs (42 to 44 atoms): 221 to 234 s each on 16 vCPUs (AMD EPYC, Intel Xeon).", "ωB97X-D3(BJ) relaxations and vibrations, and single points in four functionals, in PySCF, 2 runs (42 to 44 atoms): 6,239 to 16,628 s each on 32 vCPUs (AMD EPYC).", "search over shapes, conformers and spins, with the learned potential OrbMol-v2, 2 runs (10 to 12 atoms): 20 to 25 s each on 4 vCPUs (AMD EPYC, Intel Xeon).", "ωB97X-D3(BJ) relaxations and vibrations, and single points in four functionals, in PySCF, 2 runs (10 to 12 atoms): 95 to 291 s each on 4 vCPUs (AMD EPYC).", "search for a reaction's path, with the learned potential OrbMol-v2 (54 atoms): 5,675 s on 16 vCPUs (AMD EPYC).", "ωB97X-D3(BJ) saddle search and vibrations, and single points in four functionals, in PySCF (54 atoms): 21,247 s on 32 vCPUs (Intel Xeon).", "ωB97X-D3(BJ) relaxation of a complex, its vibrations, and single points in four functionals, in PySCF, 2 runs (54 atoms): 29,184 to 30,065 s each on 32 vCPUs (AMD EPYC).", "search for a reaction's path, with the learned potential OrbMol-v2 (54 atoms): 4,408 s on 32 vCPUs (AMD EPYC)."]}